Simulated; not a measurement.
{"material": "Fm-3m NaF(100) on I-42m Cu₂HgSiTe₄(001)", "family": "junctions of semiconductors and insulators", "design": {"substrate": "Cu2HgSiTe4", "film": "NaF", "fit": 1}, "method": "One abrupt interface between two stoichiometric slabs in vacuum, at 0 K, with the film strained to the substrate. Indices are on the axes of each space group's standard setting. Each crystal was relaxed beforehand in r²SCAN+rVV10 in VASP. The learned potential PET-MAD ranked its faces and endings, and with D3 chose the arrangement, and but for magnetic metals and some other magnets set the film's thinning and inner displacements and each slab's far face, which DFT holds as they are. r²SCAN+rVV10 in our DFT code (PAW, 480 eV, dipole correction) relaxed up to 6 Å on each side of the interface, and the same atoms of each slab alone, for up to three pairs of endings. The values are those of the pair with the highest work of separation less the cost of its two cuts, which is the potential's less what the bare slabs gain in DFT. Band edges are those of the unstrained bulk crystals in HSE06, plus any spin–orbit shift from r²SCAN in VASP, lined up by the atoms' potentials in each slab's middle, and followed to the interface along any field there.", "check_against_measurements": {"summary": "The valence offsets were compared with published measurements on 103 pairs, whatever face was measured, and the conduction offsets on 40, many of them derived from measured gaps. They were 0.91 and 0.93 eV off (root mean square). Half of the valence offsets were within 0.38 eV, but 19 missed by over 1 eV, and the worst by 3.9 eV. Sorted afterwards, those with a face that is said to be made neutral by a partly filled plane, or with a warning of a field, did no better than predicting no change, and those with a gap of over 6 eV were about 1.2 eV off. The work and the dipole are unchecked. About a fifth of the library was added after this comparison: most of its magnets, ordered alloys and semimetals, every crystal of over 24 atoms, and those with Pr, Nd or a noble gas.", "properties": {"valence offset": {"bar": "missed, with a mean error in a change of 0.92 eV, against a bar of 0.35 and 1.76 for predicting no change", "least_change_taken_as_resolved": "0.95 eV"}, "conduction offset": {"bar": "missed, with a mean error in a change of 0.70 eV, against a bar of 0.35 and 1.42 for predicting no change", "least_change_taken_as_resolved": "0.95 eV"}}}, "warnings": ["Spin–orbit coupling may close or invert Cu₂HgSiTe₄'s gap, which these edges don't allow for, so they may be out by a few tenths of an eV.", "Nothing tests how far the two crystals would react in time, or whether this interface could be grown. Other faces, endings or oxygen contents can give very different values."], "caution": "Some of these results are doubtful; see the notes after them.", "substrate": {"formula": "Cu2HgSiTe4", "space_group": "I-42m", "lattice_lengths_A": [6.121, 6.121, 11.793], "face": "(001)", "cells_in_the_ending": 1, "outer_planes_before_relaxing": "Cu, Te₂ at 1.4 Å, HgSi at 2.9 Å (the cut goes through a plane of Cu₂, and leaves it partly filled, with Cu)", "on_the_relaxed_bare_face": "each element's outermost atom lies at a depth of 0.0 Å for Cu, 0.0 Å for Te, 1.6 Å for Hg and 1.7 Å for Si", "hse06_gap_eV": 0.69, "r2scan_rvv10_gap_without_spin_orbit_coupling_eV": 0.3, "spin_orbit_coupling_included": true, "bare_ionisation_energy_eV": 4.79, "bare_electron_affinity_eV": 4.1}, "film": {"formula": "NaF", "space_group": "Fm-3m", "lattice_lengths_A": [4.546, 4.546, 4.546], "face": "(100)", "cells_in_the_ending": 1, "outer_planes_before_relaxing": "NaF, NaF at 2.3 Å", "on_the_relaxed_bare_face": "each element's outermost atom lies at a depth of 0.0 Å for F and 0.0 Å for Na", "note": "The lattice lengths are the unstrained crystal's, and the bare levels the strained film's.", "hse06_gap_eV": 8.84, "r2scan_rvv10_gap_without_spin_orbit_coupling_eV": 7.39, "spin_orbit_coupling_included": false, "bare_ionisation_energy_eV": 8.22, "bare_electron_affinity_eV": -0.62}, "fit": "4 cells of NaF(100) on 1 of Cu₂HgSiTe₄(001), with [01-1] along [100], in 37.5 Å² and 96 atoms; the film is strained by −4.8% and −4.8% in the plane and +1.7% along its normal", "values": {"valence_offset_eV": -4.55, "conduction_offset_eV": 3.59, "work_of_separation_J_per_m2": 0.27, "shortest_distance_across_A": 2.27, "interface_dipole_eV": -1.12, "alignment": "straddling (type I), with the lower conduction edge in Cu₂HgSiTe₄ and the higher valence edge in Cu₂HgSiTe₄"}, "standard_errors": {}, "definitions": {"valence_offset_eV": "The film's valence edge less the substrate's.", "conduction_offset_eV": "The film's conduction edge less the substrate's.", "work_of_separation_J_per_m2": "The energy to part the interface into two relaxed slabs, with the film still strained.", "shortest_distance_across_A": "The shortest distance between an atom of the substrate and one of the film.", "interface_dipole_eV": "How far joining raises the film's levels against the substrate's, from where a common vacuum level puts them."}, "search": ["the learned potential PET-MAD, with D3's dispersion, relaxed 32 placings, and has a work of separation of 0.41 J/m² for this one", "Cu₂HgSiTe₄ ends, before relaxing and in one cell of its face, in Cu, Te₂ at 1.4 Å, HgSi at 2.9 Å (the cut goes through a plane of Cu₂, and leaves it partly filled, with Cu)", "NaF ends, before relaxing and in one cell of its face, in NaF, NaF at 2.3 Å"], "other_endings": [], "bonding": "shortest distance across 2.27 Å (F–Cu, the film's atom first); contacts within 1.17 times their covalent radii and 0.7 Å of both atoms' shortest: Na–Te 5.3 per nm² at 3.23–3.24 Å", "structure": {"cell_A": [[6.121, 0.0, 0.0], [0.0, 6.121, 0.0], [0.0, 0.0, 53.76]], "symbols": "Cu Te Te Hg Si Te Te Cu Cu Te Te Hg Si Te Te Cu Cu Te Te Hg Si Te Te Cu Cu Te Te Hg Si Te Te Cu Na F Na F Na F Na F Na F Na F Na F Na F Na F Na F Na F Na F Na F Na F Na F Na F Na F Na F Na F Na F Na F Na F Na F Na F Na F Na F Na F Na F Na F Na F Na F Na F", "substrate_atoms": 32, "positions_from_the_learned_potential_A": [[3.06, 0.05, 6.68], [1.2, 4.62, 6.71], [4.97, 1.53, 6.71], [3.05, 3.05, 8.2], [6.12, 6.12, 8.37], [4.69, 4.71, 9.92], [1.43, 1.41, 9.93], [6.12, 3.06, 11.28], [3.06, 6.12, 11.28], [4.46, 1.66, 12.63], [1.66, 4.46, 12.63], [0.0, 0.0, 14.22], [3.06, 3.06, 14.22], [1.66, 1.66, 15.82], [4.46, 4.46, 15.82], [3.06, 0.0, 17.17], [0.0, 3.06, 17.17], [1.4, 4.72, 18.52], [4.72, 1.4, 18.52], [3.06, 3.06, 20.12], [0.0, 0.0, 20.12], [4.72, 4.72, 21.72], [1.4, 1.4, 21.72], [6.12, 3.06, 23.07], [3.06, 6.12, 23.07], [4.48, 1.65, 24.41], [1.64, 4.47, 24.41], [6.12, 6.12, 26.11], [3.06, 3.06, 25.98], [1.82, 1.55, 27.6], [4.3, 4.55, 27.59], [6.11, 3.04, 28.31], [6.06, 3.03, 47.03], [4.53, 4.56, 47.08], [1.47, 1.51, 44.73], [6.06, 3.04, 44.72], [6.06, 3.03, 42.39], [1.46, 4.56, 42.39], [4.53, 4.56, 40.08], [6.06, 3.03, 40.08], [6.06, 3.03, 37.77], [4.53, 1.5, 37.77], [4.53, 4.57, 35.47], [6.06, 3.03, 35.45], [6.06, 3.03, 33.18], [4.55, 4.55, 33.11], [4.52, 4.57, 30.82], [6.07, 3.03, 30.45], [3.0, 3.03, 47.03], [1.47, 4.56, 47.08], [4.53, 1.51, 44.73], [3.0, 3.04, 44.72], [2.99, 3.03, 42.39], [4.53, 4.56, 42.39], [1.46, 4.56, 40.08], [2.99, 3.03, 40.08], [2.99, 3.03, 37.77], [1.46, 1.5, 37.77], [1.47, 4.56, 35.45], [3.0, 3.03, 35.43], [3.0, 3.03, 33.13], [1.46, 4.55, 33.07], [1.5, 4.58, 30.73], [3.0, 3.03, 30.85], [6.06, 6.09, 47.03], [4.53, 1.5, 47.08], [1.47, 4.57, 44.73], [6.06, 6.1, 44.72], [6.06, 6.1, 42.39], [1.46, 1.5, 42.39], [4.53, 1.5, 40.08], [6.06, 6.1, 40.08], [6.06, 6.1, 37.77], [4.53, 4.56, 37.77], [4.53, 1.5, 35.45], [6.06, 6.09, 35.43], [6.06, 6.09, 33.11], [4.55, 1.51, 33.07], [4.51, 1.49, 30.71], [6.07, 6.09, 30.74], [3.0, 6.09, 47.03], [1.47, 1.5, 47.08], [4.53, 4.57, 44.73], [3.0, 6.1, 44.72], [2.99, 6.1, 42.39], [4.53, 1.5, 42.39], [1.46, 1.5, 40.08], [2.99, 6.1, 40.08], [2.99, 6.1, 37.77], [1.46, 4.56, 37.77], [1.47, 1.5, 35.47], [3.0, 6.09, 35.43], [3.0, 6.09, 33.12], [1.46, 1.51, 33.11], [1.49, 1.49, 30.83], [3.01, 6.09, 30.83]], "relaxed_positions_A": [[3.06, 0.05, 6.68], [1.2, 4.62, 6.71], [4.97, 1.53, 6.71], [3.05, 3.05, 8.2], [6.12, 6.12, 8.37], [4.69, 4.71, 9.92], [1.43, 1.41, 9.93], [6.12, 3.06, 11.28], [3.06, 6.12, 11.28], [4.46, 1.66, 12.63], [1.66, 4.46, 12.63], [0.0, 0.0, 14.22], [3.06, 3.06, 14.22], [1.66, 1.66, 15.82], [4.46, 4.46, 15.82], [3.06, 0.0, 17.17], [0.0, 3.06, 17.17], [1.4, 4.72, 18.52], [4.72, 1.4, 18.52], [3.06, 3.06, 20.12], [0.0, 0.0, 20.12], [4.72, 4.72, 21.72], [1.4, 1.4, 21.72], [6.12, 3.06, 23.07], [3.06, 6.12, 23.07], [4.48, 1.65, 24.41], [1.64, 4.47, 24.41], [6.12, 6.12, 26.06], [3.06, 3.06, 25.98], [1.82, 1.55, 27.61], [4.3, 4.57, 27.6], [6.11, 3.04, 28.24], [6.06, 3.03, 47.05], [4.53, 4.56, 47.1], [1.48, 1.51, 44.74], [6.07, 3.04, 44.73], [6.06, 3.03, 42.41], [1.47, 4.56, 42.41], [4.53, 4.56, 40.1], [6.06, 3.03, 40.1], [6.06, 3.03, 37.79], [4.53, 1.5, 37.79], [4.53, 4.57, 35.46], [6.06, 3.03, 35.46], [6.06, 3.03, 33.14], [4.55, 4.56, 33.13], [4.52, 4.57, 30.83], [6.07, 3.03, 30.51], [3.0, 3.03, 47.05], [1.47, 4.56, 47.1], [4.54, 1.51, 44.74], [3.01, 3.04, 44.73], [3.0, 3.03, 42.41], [4.53, 4.56, 42.41], [1.47, 4.56, 40.1], [3.0, 3.03, 40.1], [3.0, 3.03, 37.79], [1.47, 1.5, 37.79], [1.47, 4.56, 35.45], [3.0, 3.03, 35.46], [3.0, 3.03, 33.13], [1.46, 4.56, 33.1], [1.5, 4.58, 30.7], [3.01, 3.03, 30.88], [6.06, 6.09, 47.05], [4.53, 1.5, 47.1], [1.48, 4.57, 44.74], [6.07, 6.1, 44.73], [6.06, 6.1, 42.41], [1.47, 1.5, 42.41], [4.53, 1.5, 40.1], [6.06, 6.1, 40.1], [6.06, 6.1, 37.79], [4.53, 4.56, 37.79], [4.53, 1.5, 35.45], [6.06, 6.09, 35.45], [6.06, 6.09, 33.11], [4.55, 1.51, 33.1], [4.51, 1.49, 30.69], [6.07, 6.09, 30.78], [3.0, 6.09, 47.05], [1.47, 1.5, 47.1], [4.54, 4.57, 44.74], [3.01, 6.1, 44.73], [3.0, 6.1, 42.41], [4.53, 1.5, 42.41], [1.47, 1.5, 40.1], [3.0, 6.1, 40.1], [3.0, 6.1, 37.79], [1.47, 4.56, 37.79], [1.47, 1.5, 35.46], [3.0, 6.09, 35.45], [3.0, 6.09, 33.13], [1.46, 1.51, 33.14], [1.49, 1.5, 30.83], [3.01, 6.09, 30.87]], "largest_force_eV_per_A": 0.05}, "notes_on_the_results": {"known_limit": "Our DFT code often warns that a k-mesh, which is shifted off Γ, lacks the crystal's symmetry. For 107 bulk crystals with that warning, the HSE06 gaps were within 0.1 eV of VASP's. Its effect on the slabs is untested. ", "warnings": ["Cu₂HgSiTe₄'s bare levels, and so the dipole, are those of its partly filled plane, and may be far from a real surface's. So may the line-up, where the crystals hardly bond.", "In the slab of NaF, the elements' potentials have shifted from the bulk's by amounts that differ by 0.31 eV, and their mean places its edges.", "Alone, the slab of Cu₂HgSiTe₄ has rearranged, moving an atom of Cu by 1.3 Å, much as in the joined cell. Its bare levels are that slab's, and the work is measured against it."]}, "run_times": ["structure search with the learned potential PET-MAD and D3 (96 atoms): 133 s on 16 vCPUs (AMD EPYC).", "r²SCAN+rVV10 potentials and edges of a bulk crystal in our DFT code, 2 runs (2 to 8 atoms): 4 to 10 s each on 16 vCPUs (AMD EPYC).", "HSE06 band edges of a bulk crystal in our DFT code, 2 runs (2 to 8 atoms): 6 to 24 s each on 16 vCPUs (AMD EPYC).", "r²SCAN+rVV10 relaxation of a slab in our DFT code, 3 runs (32 to 96 atoms): 80 to 726 s each on 16 vCPUs (Intel Xeon).", "r²SCAN+rVV10 single point of a slab in our DFT code, 3 runs (32 to 96 atoms): 28 to 260 s each on 16 vCPUs (AMD EPYC, Intel Xeon)."]}